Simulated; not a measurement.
{"formula": "Rb3CmAt6", "space_group": "C2", "property": "magnetic ground state among collinear orders", "method": {"name": "r²SCAN+rVV10", "program": "dft", "known_error": "On compounds of Ce, Yb and the actinides in our tests, it told rightly whether a magnet has a net moment or is an antiferromagnet in 29 of 41, and gave moments to 30 of 43 that have no magnetic order."}, "notes": ["The moments are spins alone, and a site's is that within a sphere whose radius is about 0.4 of its atom's shortest bond.", "The values with spin–orbit coupling rest on a further run, with no atom moved and the spins started along c. All the others leave it out.", "Nearly all the compounds of At and Cm from which the hull is built are copies of like elements' compounds, so a missing competing phase is likelier than usual.", "Spin–orbit coupling, left out unless a result names it, is strong in At. In our r²SCAN tests it raised four astatides' formation energies by 0.2 eV per At atom, lowered KAtF₄'s by as much, and narrowed the astatides' gaps by up to 0.9 eV.", "The gap in r²SCAN+rVV10 is typically 20 to 30% too narrow, by our tests.", "With spin–orbit coupling a gap in r²SCAN+rVV10 is usually too narrow, so it needn't be nearer the real one than the gap without."], "caution": "Some of these results are doubtful; see the notes after them.", "values": {"magnetic_order": "ferromagnetic", "kind_of_order_is_decided_in_this_method": false, "net_moment_μB_per_formula_unit": 7.0, "magnetisation_T": 0.15, "site_moments_μB": {"Cm": 6.87}, "with_spin_orbit": {"sizes_of_spin_moments_μB": {"Cm": 6.71}, "net_spin_moment_μB_per_formula_unit": 6.86}, "without_it_on_the_same_k_points": {"sizes_of_spin_moments_μB": {"Cm": 6.87}, "net_spin_moment_μB_per_formula_unit": 7.0}, "list_of_orders": [{"order": "spins opposed in all of the Cm–Cm pairs at 8.50 Å and all at 8.86 Å", "energy_meV_per_magnetic_atom": -0.1}, {"order": "spins opposed in all of the Cm–Cm pairs at 8.50 Å and none at 8.86 Å", "energy_meV_per_magnetic_atom": -0.1}, {"order": "spins opposed in none of the Cm–Cm pairs at 8.50 Å and half at 8.86 Å", "energy_meV_per_magnetic_atom": 0.0}, {"order": "spins opposed in none of the Cm–Cm pairs at 8.50 Å and all at 8.86 Å", "energy_meV_per_magnetic_atom": 0.0}, {"order": "parallel spins", "energy_meV_per_magnetic_atom": 0}]}, "structure": {"cell": {"a": 9.01, "b": 15.253, "c": 8.5, "beta": 111.73}, "sites": [["Rb", "2a", 0, 0, 0], ["Rb", "2a", 0, 0.3287, 0], ["Rb", "2b", 0, 0.8493, 0.5], ["Cm", "2a", 0, 0.6635, 0], ["At", "4c", 0.2014, 0.6609, 0.7602], ["At", "4c", 0.2337, 0.8084, 0.2372], ["At", "4c", 0.2284, 0.5194, 0.2435]], "relaxed_in": "r²SCAN+rVV10", "starting_structure": "a guess, made by putting other elements into another crystal's structure, with its cell estimated from like compounds, by learned potentials and a fit to DFT's volumes"}, "ground_state": {"method": "r²SCAN+rVV10", "program": "dft", "energy_above_hull_meV_per_atom": 62}, "notes_on_the_results": {"notes": ["By their coarse meshes of k-points, the list's energies can be several meV off.", "Another structure of this formula, one built by analogy with a form of Rb₃SmI₆, in space group P2_1/c, lies 35 meV per atom below the crystal.", "The magnetic order is undecided, since the lowest states are too close to rank with confidence. One of them has opposed spins and no net moment, and the values are for another. The spins lie 8.5 Å or more apart and hardly couple, so they would be paramagnetic at all but the lowest temperatures.", "This is the lowest state found from six collinear starts. The list's distances and energies, per Cm, are from rougher runs with fewer k-points, on the structure relaxed from parallel spins. With the full k-points, and relaxed only where that promised a gain, the best other state lies within 0.1 meV per Cm of it. The gap depends on the order: in r²SCAN+rVV10 and on the same k-points, another state, with opposed spins and no net moment, has a gap that is 0.08 eV wider. The list leaves out further states, from 0.0 up."]}}